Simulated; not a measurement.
{"reaction": "BCl(NH2)2 + NH3 → B(NH2)3 + HCl", "what": "Protolysis in the gas: the NH2 of NH3 takes the place of Cl on B, and that leaves with its H.", "about": "One reaction of two uncharged molecules in the gas. The first is a precursor for atomic layer or chemical vapour deposition, a fragment of one or the product of its earlier exchanges, and the other a co-reactant, etchant, by-product or radical that it may meet. Such reactions run where doses overlap, and are only analogues of those on a surface. The reaction was listed by rule, so the same pair may react faster in another way, and its molecules may never have been made. Each is taken as a monomer, though some, such as BH3 and many of Al's, dimerise. Formulas show which atoms are joined, and no multiple bonds.", "method": {"program": "PySCF 2.15.1, in Gaussian basis sets with density fitting. Elements beyond Kr have scalar-relativistic core potentials, and lighter ones no relativity.", "search": "The learned potential OrbMol-v2 searched each molecule's shapes, conformers and spins. It sought the path from random guesses with the bonds half made, and by drawing the free molecules together, and followed each saddle down on both sides. Isomers of one complex are taken to interconvert freely.", "structures": "The lowest few forms of each molecule and the lowest path's saddles were relaxed in ωB97X-D3(BJ), in def2-TZVP with def2-SVP on C and H. So were that path's intermediates, and the reactants' complex and the deepest one where the potential binds them by over 34 kJ/mol, in one whole spin. That functional also gave the harmonic vibrations (by finite differences), the dipoles, the Mayer bond orders and the Hirshfeld charges, whose free atoms are spherical, spin-restricted Hartree–Fock ones.", "energies": "Single points on those structures in def2-TZVPD, with no counterpoise correction. ωB97M-V is the main method, and each molecule has the spin that is lowest in it. Open shells are unrestricted, and so is a singlet saddle, pair's complex or molecule with a partly filled d shell, where ωB97X-D3(BJ) finds that lower. Those states were tested for stability only in that functional, from which the others start. The d⁰ molecules of Cr, Ru and Os were tested too, unless a doubt says otherwise, but are taken as open shells only where all four functionals prefer that by 8 kJ/mol or more, since exact exchange favours it. Other singlet molecules are restricted and untested. r²SCAN has no exact exchange, and usually puts barriers too low. Spin–orbit coupling is left out, but for the levels of free O, OH and halogen atoms, which are from separate first-order PBE0 runs in our DFT code.", "CCSD(T)": "On restricted Hartree–Fock orbitals with a frozen core, in def2-TZVPP, plus MP2's change on going to def2-QZVPP. It isn't extrapolated to a complete basis. Transition metals' outer s and p shells, and the d shells of Ga to Br and In to I, are correlated in these valence bases with no counterpoise correction, which overbinds their saddles and complexes (by up to 26 kJ/mol, or 39%, in a few tests in MP2).", "thermal_terms": "Ideal gases at 1 bar, of rigid rotors with unscaled harmonic vibrations, each in one conformer. The entropy of modes under about 100 cm⁻¹ is damped by Grimme's formula. All the methods share these terms.", "rates": "Transition-state theory from the free reactants over each saddle, with Eckart's tunnelling. That is in series with their meeting, as hard spheres 5 Å across, and with the products' parting, by detailed balance with such a meeting (or for a single product, with its falling apart at kT/h). They're forward rates, in the limit of high pressure, with any complex in a steady state. An error of 10 kJ/mol changes one eightfold at 300 °C. The shared entropies' error can be tenfold too, and isn't in the spread."}, "known_errors": ["Against measurements on small molecules, ωB97M-V missed three of our five marks. Its reaction enthalpies are off by 7 kJ/mol on average (8%) in 27 cases with no transition metal, which passed, and by 20 (24%) in 14 with one, which missed. Its 16 rates of abstraction are off threefold on average, which passed. Its 12 other rates are off twentyfold, and their changes between like cases by 106%, which missed. The worst are its only two of transition metals: Ti(NMe2)4 with NH3 is ten million times too slow, for no known reason, and Fe(CO)4 with H2, which changes spin, 20,000 times too fast. Its 20 activation energies are off by 7 kJ/mol (42%), which missed. In that order CCSD(T), which lacks that Ti case, is off by 6%, 16%, elevenfold, eightfold and 21%. Four more cases have no calculated rate. Nearly all the rates are of silanes and germanes, and none is of Mo, W, Ru, Rh or Ir, nor of an exchange between centres, a silylation, an addition to an oxo or a transfer of O.", "In 47 random cases with a rate, most of them small, a separate search from other random starts gave one over ten times higher in 1 (2%), by 300,000 times, and over ten times lower in 2.", "DFT refines only the potential's lowest saddle for a stage, unless that fails. "], "molecules": {"BCl(NH2)2": {"spin": "singlet", "reacting_bonds": ["B–Cl 1.79 Å, order 1.17"], "charges_e": ["B +0.19"], "dipole_D": 2.82, "symmetry_number": 2}, "NH3": {"spin": "singlet", "reacting_bonds": ["H–N 1.01 Å, order 1.00"], "dipole_D": 1.7, "symmetry_number": 3}, "B(NH2)3": {"spin": "singlet", "reacting_bonds": ["B–N 1.43 Å, order 1.33"], "charges_e": ["B +0.20"], "dipole_D": 0.03, "symmetry_number": 6}, "HCl": {"spin": "singlet", "reacting_bonds": ["H–Cl 1.28 Å, order 0.99"], "dipole_D": 1.26, "symmetry_number": 1}}, "reaction_enthalpy_at_298_K_kJ_mol": {"ωB97M-V": 15.2, "PW6B95-D3(BJ)": 16.8, "PBE0-D3(BJ)": 17.7, "r²SCAN-D4": 18.9, "CCSD(T)": 15.7, "range": "3.7 kJ/mol, 22% of their mean size", "signs": "agree"}, "of_which_zero_point_kJ_mol": -10.5, "reaction_entropy_at_298_K_J_mol_K": 12.3, "ωB97M-V_reaction_free_energy_at_1_bar_kJ_mol": {"100 °C": 11.1, "200 °C": 10.4, "300 °C": 9.6, "400 °C": 8.8}, "paths": [{"whole_spin": "singlet", "tries": 276, "path": "The lowest found. A lower one may exist.", "stages": [{"saddle_between": "the reactants' complex and the products' complex, by descents in DFT", "imaginary_mode_cm-1": "235i", "enthalpy_over_the_free_reactants_at_298_K_kJ_mol": {"ωB97M-V": 40.8, "PW6B95-D3(BJ)": 44.5, "PBE0-D3(BJ)": 35.1, "r²SCAN-D4": 35.2, "CCSD(T)": 46.7, "range": "11.6 kJ/mol, 29% of their mean size", "signs": "agree"}, "of_which_zero_point_kJ_mol": 11.0, "entropy_at_298_K_J_mol_K": -145.1, "parting": ["B–Cl 2.53 Å, order 0.54", "H–N 1.05 Å, order 0.83"], "forming": ["B–N 1.58 Å, order 0.90", "H–Cl 2.02 Å, order 0.21"], "charge_on_the_first_reactants_atoms_e": -0.38, "structure_Å": "N 0.00 0.00 0.00; H -0.94 0.36 0.07; H 0.50 0.20 0.86; B 0.16 -1.30 -0.56; N -0.70 -1.86 -1.55; H -1.66 -1.57 -1.55; H -0.65 -2.86 -1.69; Cl 0.11 -2.91 1.39; N 1.66 -1.80 -0.63; H 1.87 -2.27 -1.51; H 2.32 -1.05 -0.48; H 1.66 -2.48 0.17"}]}], "rates": {"°C": [100, 200, 300, 400], "log10_rate_constant_cm3_per_molecule_and_s": {"ωB97M-V": [-19.7, -18.4, -17.5, -16.8], "PW6B95-D3(BJ)": [-20.2, -18.8, -17.8, -17.1], "PBE0-D3(BJ)": [-18.9, -17.7, -16.9, -16.4], "r²SCAN-D4": [-18.9, -17.7, -16.9, -16.4], "CCSD(T)": [-20.5, -19.0, -18.0, -17.3], "range": [1.6, 1.3, 1.1, 0.9]}, "ωB97M-V_log10_chance_per_collision": [-10.5, -9.2, -8.3, -7.7], "ωB97M-V_limited_at_300_°C_by": "a saddle", "ωB97M-V_tunnelling_factor_at_the_highest_saddle": [1.0, 1.0, 1.0, 1.0]}, "run_times": ["search over shapes, conformers and spins, with the learned potential OrbMol-v2, 4 runs (2 to 10 atoms): 10 to 31 s each on 4 vCPUs (AMD EPYC).", "ωB97X-D3(BJ) relaxations and vibrations, and single points in four functionals, in PySCF, 3 runs (2 to 8 atoms): 8 to 157 s each on 4 vCPUs (AMD EPYC).", "ωB97X-D3(BJ) relaxations and vibrations, and single points in four functionals, in PySCF (10 atoms): 102 s on 8 vCPUs (AMD EPYC).", "search for a reaction's path, with the learned potential OrbMol-v2, 2 runs (12 atoms): 273 to 318 s each on 16 vCPUs (AMD EPYC, Intel Xeon).", "ωB97X-D3(BJ) saddle search and vibrations, and single points in four functionals, in PySCF (12 atoms): 689 s on 8 vCPUs (AMD EPYC).", "CCSD(T) in a triple-zeta basis, and MP2 in that and a quadruple-zeta one, in PySCF, 3 runs (8 to 12 atoms): 74 to 382 s each on 8 vCPUs (AMD EPYC, Intel Xeon).", "CCSD(T) in a triple-zeta basis, and MP2 in that and a quadruple-zeta one, in PySCF, 2 runs (2 to 4 atoms): 4 to 8 s each on 4 vCPUs (AMD EPYC)."]}